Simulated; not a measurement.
{"formula": "La11Pd4Ge6", "space_group": "C2/m", "property": "Bader charges", "method": {"name": "r²SCAN, with Bader's analysis of the density", "program": "our DFT code", "known_error": "In our tests on over 100 crystals, our DFT code's and VASP's mean charges of an element differed by 0.01 e in the median, and by about 0.3 e at most, in perchlorates, where our DFT code's match a calculation with all the electrons."}, "notes": ["Sites are numbered by element in the order of the structure's list, and are given only where an element's atoms differ by 0.05 e or more.", "A Bader charge is not an oxidation state: in a salt it's usually smaller, and in an alloy it also counts how the atoms share the space.", "Our own script averages the atoms' charges, and gives any maximum of the density on a bond between two like atoms of a non-metal or metalloid to those atoms.", "Electrons between the atoms, as in an electride, count as an atom's unless the density has a maximum there."], "values": {"mean_charges_e": {"La": 1.29, "Pd": -1.09, "Ge": -1.64}, "charges_of_unlike_sites_e": {"La1": 0.84, "La2": 1.37, "La3": 1.33, "La4": 1.42, "La5": 1.26, "La6": 1.31, "Ge1": -1.64, "Ge2": -1.32, "Ge3": -1.95}, "mean_basin_volumes_Å3": {"La": 26.0, "Pd": 23.5, "Ge": 33.7}}, "structure": {"cell": {"a": 18.793, "b": 4.484, "c": 14.428, "beta": 106.5}, "sites": [["La", "2a", 0, 0, 0], ["La", "4i", 0.0939, 0, 0.2799], ["La", "4i", 0.1411, 0, 0.8478], ["La", "4i", 0.2151, 0, 0.5974], ["La", "4i", 0.3381, 0, 0.898], ["La", "4i", 0.4513, 0, 0.3762], ["Pd", "4i", 0.0622, 0, 0.4713], ["Pd", "4i", 0.2481, 0, 0.0565], ["Ge", "4i", 0.2643, 0, 0.2436], ["Ge", "4i", 0.3692, 0, 0.5558], ["Ge", "4i", 0.4849, 0, 0.1489]], "relaxed_in": "r²SCAN", "starting_structure": "a guess, made by putting other elements into another crystal's structure, and relaxing or resizing it with learned potentials"}, "ground_state": {"method": "r²SCAN", "program": "our DFT code", "energy_above_hull_meV_per_atom": 42, "magnetic_order": "none"}, "run_times": {"this_property": ["Our DFT code, r²SCAN single point with Bader charges (21 atoms, 192 k-points): 86 s on 16 vCPUs (Intel Xeon)."]}}